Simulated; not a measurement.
{"material": "Pm-3n W(100) on P2₁ HfZrO₄(001) [ferroelectric hafnia (100)]", "family": "metals on semiconductors and insulators", "design": {"substrate": "HfZrO4 P2_1", "film": "W Pm-3n", "fit": 1}, "method": "One abrupt interface between two stoichiometric slabs in vacuum, at 0 K, with the film strained to the substrate. Indices are on the axes of each space group's standard setting. Each crystal was relaxed beforehand in r²SCAN+rVV10 in VASP. The learned potential PET-MAD ranked its faces and endings, and with D3 chose the arrangement, and but for magnetic metals and some other magnets set the film's thinning and inner displacements and each slab's far face, which DFT holds as they are. r²SCAN+rVV10 in our DFT code (PAW, 480 eV, dipole correction) relaxed up to 6 Å on each side of the interface, and the same atoms of each slab alone, for up to three pairs of endings. The values are those of the pair with the highest work of separation less the cost of its two cuts, which is the potential's less what the bare slabs gain in DFT. Band edges are those of the unstrained bulk crystals in HSE06, plus any spin–orbit shift from r²SCAN in VASP, lined up by the atoms' potentials in each slab's middle, and followed to the interface along any field there.", "check_against_measurements": {"summary": "The barriers were compared with published measurements on 249 pairs, whatever face was measured and with a pair's two barriers related by its measured gap, and were 0.45 eV off for electrons and 0.53 for holes (root mean square), with the largest misses on wide gaps. Their differences between two substrates under one metal beat predicting none, though for electrons only narrowly without the gaps of over 5 eV, but those between two metals on one substrate didn't: they were 0.44 eV off against 0.38, though 70% of those measured at 0.2 eV or more had the right sign. The works were compared with those of 62 pairs, mostly from liquid drops on ceramics or glass and then raised by 28% (the median by which the solid metals' calculated surface energies exceed their liquids' measured surface tensions), and were 0.76 J/m² too high on average, most of all on nitrides, SiC and diamond, and their differences were worse than predicting none (1.04 against 0.54 J/m²). The dipole is unchecked. Where two metals' barriers were calculated to differ by 0.65 eV or more, the measured difference was typically a third of that, so a ranking of metals is the calculation's, and may not hold in real contacts. The 25 electron barriers that were calculated at 0.6 eV or less, with 1.5 eV or more for holes, were 0.5 eV too low on average. About a fifth of the library was added after this comparison: most of its magnets, ordered alloys and semimetals, every crystal of over 24 atoms, and those with Pr, Nd or a noble gas. Eleven electron barriers with those metals, seven of them Cr's, were then 0.77 eV off, or 0.43 without Cr on BN, which was 2.2 eV too low. Three more were stopped unfinished.", "properties": {"electron barrier": {"bar": "missed, with an error in a change of substrate of 0.63 eV, against a bar of 0.40 and 1.31 for predicting no change", "least_change_taken_as_resolved": "0.65 eV"}, "hole barrier": {"bar": "missed, with an error in a change of substrate of 0.80 eV, against a bar of 0.40 and 1.71 for predicting no change", "least_change_taken_as_resolved": "0.8 eV"}}, "failed": {"a barrier's change between two metals on one substrate": "an error of 0.44 eV, against a bar of 0.40 and 0.38 for predicting no change", "work of separation": "an error in a change of 1.04 J/m², against a bar of 0.45 and 0.54 for predicting no change"}}, "known_limit": "Against measurements of liquid metals on crystals with a gap, this method's works of separation did worse than predicting no change. They are those of ideal, clean faces, and can be many times the measured ones, above all on diamond, SiC and nitrides.", "warnings": ["Under this face, HfZrO₄'s ordered cell has planes with unlike shares of Hf and Zr, where a random alloy's are alike. So its bare levels and the values belong to this ordering and ending, and needn't be the alloy's.", "HfZrO₄ is a small ordered cell, which stands for a crystal whose mixed atoms are usually disordered. Its gap and band edges may differ from a random one's by a few tenths of an eV.", "Nothing tests how far the two crystals would react in time, or whether this interface could be grown. Other faces, endings or oxygen contents can give very different values."], "caution": "Some of these results are doubtful; see the notes after them.", "substrate": {"formula": "HfZrO4", "space_group": "P2_1", "lattice_lengths_A": [5.039, 5.06, 5.247], "face": "(001)", "cells_in_the_ending": 1, "outer_planes_before_relaxing": "O, O at 0.5 Å, Zr at 1.1 Å, Zr at 1.4 Å (the cut goes through a plane of O₂, and leaves it partly filled, with O)", "on_the_relaxed_bare_face": "each element's outermost atom lies at a depth of 0.0 Å for O, 1.0 Å for Zr and 3.5 Å for Hf", "hse06_gap_eV": 5.72, "r2scan_rvv10_gap_without_spin_orbit_coupling_eV": 4.6, "spin_orbit_coupling_included": true, "bare_ionisation_energy_eV": 8.58, "bare_electron_affinity_eV": 2.86}, "film": {"formula": "W", "space_group": "Pm-3n", "lattice_lengths_A": [5.037, 5.037, 5.037], "face": "(100)", "cells_in_the_ending": 1, "outer_planes_before_relaxing": "W₃, W at 1.3 Å, W₃ at 2.5 Å", "note": "The lattice lengths are the unstrained crystal's, and the bare levels the strained film's.", "bare_work_function_eV": 5.11}, "fit": "1 cell of W(100) on 1 of HfZrO₄(001), with [001] along [100], in 25.5 Å² and 68 atoms; the film is strained by +0.5% and +0.1% in the plane and +0.0% along its normal", "values": {"electron_barrier_eV": 1.32, "hole_barrier_eV": 4.4, "work_of_separation_J_per_m2": 2.78, "shortest_distance_across_A": 1.99, "interface_dipole_eV": 0.94}, "standard_errors": {"work_of_separation_J_per_m2": 0.01, "electron_barrier_eV": 0.1, "hole_barrier_eV": 0.1, "interface_dipole_eV": 0.02, "shortest_distance_across_A": 0.01}, "definitions": {"electron_barrier_eV": "The substrate's conduction edge less the Fermi level.", "hole_barrier_eV": "The Fermi level less the substrate's valence edge.", "work_of_separation_J_per_m2": "The energy to part the interface into two relaxed slabs, with the film still strained.", "shortest_distance_across_A": "The shortest distance between an atom of the substrate and one of the film.", "interface_dipole_eV": "How far joining raises the film's levels against the substrate's, from where a common vacuum level puts them.", "standard_errors": "Rough allowances for tied endings, a field in a slab, charge in r²SCAN's bands or a semimetal's gap on the k-mesh. They aren't statistical, and leave out the method's own error."}, "search": ["the learned potential PET-MAD, with D3's dispersion, relaxed 32 placings of 4 pairs of endings, and has a work of separation of 2.90 J/m² for this one", "HfZrO₄ ends, before relaxing and in one cell of its face, in O, O at 0.5 Å, Zr at 1.1 Å, Zr at 1.4 Å (the cut goes through a plane of O₂, and leaves it partly filled, with O)", "W ends, before relaxing and in one cell of its face, in W₃, W at 1.3 Å, W₃ at 2.5 Å", "HfZrO₄'s indices are on its ordered cell's axes, and its (001) is the (100) face of its parent ferroelectric hafnia"], "other_endings": ["in the same DFT with HfZrO₄ ending in O, O at 0.5 Å, Hf at 1.0 Å, Hf at 1.4 Å (the cut goes through a plane of O₂, and leaves it partly filled, with O), which ranks 0.03 J/m² behind: electron barrier 1.12 eV, hole barrier 4.60 eV, dipole +0.98 eV and work of separation 2.76 J/m², with a bare ionisation energy of 8.74 eV for HfZrO₄ and W–O nearest across (its joined cell's furthest atom, of O, moved 0.29 Å)", "in the same DFT with W ending in W, W₃ at 1.3 Å, W at 2.5 Å, which ranks 0.51 J/m² behind: electron barrier 1.70 eV, hole barrier 4.02 eV, dipole −0.14 eV and work of separation 2.23 J/m², with a bare work function of 4.41 eV for W and W–O nearest across (its joined cell's furthest atom, of O, moved 0.36 Å)", "another pair of endings ties with the first, in this ranking or in the potential's alone, so its values could have come first"], "bonding": "shortest distance across 1.99 Å (W–O, the film's atom first); contacts within 1.17 times their covalent radii and 0.7 Å of both atoms' shortest: W–O 11.8 per nm² at 1.99–2.16 Å", "structure": {"cell_A": [[5.039, 0.0, 0.0], [0.0, 5.06, 0.0], [0.0, 0.0, 48.0]], "symbols": "O O Hf Hf O O O O Zr Zr O O O O Hf Hf O O O O Zr Zr O O O O Hf Hf O O O O Zr Zr O O O O Hf Hf O O O O Zr Zr O O W W W W W W W W W W W W W W W W W W W W", "substrate_atoms": 48, "positions_from_the_learned_potential_A": [[0.01, 1.22, 7.33], [2.49, 3.9, 7.52], [1.21, 2.5, 8.26], [3.81, 0.03, 8.44], [2.71, 1.57, 9.13], [0.1, 3.77, 9.37], [0.1, 1.25, 9.92], [2.78, 4.21, 10.26], [3.83, 2.51, 10.87], [1.19, 0.0, 11.16], [2.17, 1.77, 11.75], [4.86, 3.79, 12.19], [4.84, 1.26, 12.49], [2.17, 4.34, 12.97], [1.16, 2.52, 13.49], [3.87, 5.05, 13.83], [2.86, 1.8, 14.35], [0.2, 3.78, 14.88], [0.19, 1.25, 15.05], [2.89, 4.36, 15.59], [3.86, 2.51, 16.12], [1.18, 5.04, 16.45], [2.14, 1.83, 16.98], [4.84, 3.78, 17.52], [4.83, 1.25, 17.69], [2.17, 4.34, 18.22], [1.16, 2.52, 18.74], [3.87, 5.05, 19.07], [2.86, 1.8, 19.6], [0.2, 3.78, 20.12], [0.19, 1.25, 20.29], [2.9, 4.36, 20.83], [3.86, 2.51, 21.37], [1.18, 5.04, 21.7], [2.14, 1.83, 22.23], [4.85, 3.79, 22.77], [4.84, 1.26, 23.01], [2.19, 4.3, 23.48], [1.18, 2.52, 23.98], [3.88, 5.04, 24.32], [2.78, 1.71, 24.91], [0.16, 3.73, 25.35], [0.08, 1.2, 25.73], [2.86, 4.24, 26.08], [3.81, 2.54, 26.67], [1.22, 4.97, 26.89], [2.14, 1.65, 27.46], [4.93, 3.8, 28.0], [4.85, 1.46, 40.67], [2.33, 1.46, 39.7], [3.58, 3.99, 39.47], [1.08, 3.99, 39.46], [4.85, 1.46, 38.29], [4.85, 3.99, 37.02], [2.33, 0.2, 37.04], [2.33, 2.72, 37.04], [4.85, 1.46, 35.76], [2.32, 1.46, 34.52], [3.59, 3.99, 34.52], [1.07, 3.99, 34.52], [4.85, 1.46, 33.21], [4.83, 3.99, 32.05], [2.33, 0.2, 32.05], [2.32, 2.71, 32.03], [4.84, 1.45, 30.59], [2.32, 1.45, 29.44], [3.58, 3.97, 29.66], [1.09, 4.02, 29.73]], "relaxed_positions_A": [[0.01, 1.22, 7.33], [2.49, 3.9, 7.52], [1.21, 2.5, 8.26], [3.81, 0.03, 8.44], [2.71, 1.57, 9.13], [0.1, 3.77, 9.37], [0.1, 1.25, 9.92], [2.78, 4.21, 10.26], [3.83, 2.51, 10.87], [1.19, 0.0, 11.16], [2.17, 1.77, 11.75], [4.86, 3.79, 12.19], [4.84, 1.26, 12.49], [2.17, 4.34, 12.97], [1.16, 2.52, 13.49], [3.87, 5.05, 13.83], [2.86, 1.8, 14.35], [0.2, 3.78, 14.88], [0.19, 1.25, 15.05], [2.89, 4.36, 15.59], [3.86, 2.51, 16.12], [1.18, 5.04, 16.45], [2.14, 1.83, 16.98], [4.84, 3.78, 17.52], [4.83, 1.25, 17.69], [2.17, 4.34, 18.22], [1.16, 2.52, 18.74], [3.87, 5.05, 19.07], [2.86, 1.8, 19.6], [0.2, 3.78, 20.12], [0.19, 1.25, 20.29], [2.9, 4.36, 20.83], [3.86, 2.51, 21.37], [1.18, 5.04, 21.7], [2.14, 1.83, 22.23], [4.84, 3.8, 22.73], [4.85, 1.26, 23.0], [2.18, 4.3, 23.46], [1.17, 2.53, 24.0], [3.85, 5.06, 24.33], [2.76, 1.71, 24.88], [0.15, 3.77, 25.32], [0.06, 1.24, 25.73], [2.84, 4.24, 26.05], [3.82, 2.58, 26.72], [1.21, 5.01, 26.88], [2.18, 1.64, 27.43], [4.99, 3.79, 27.95], [4.93, 1.43, 40.66], [2.41, 1.43, 39.7], [3.66, 3.96, 39.46], [1.16, 3.96, 39.46], [4.92, 1.43, 38.29], [4.92, 3.96, 37.02], [2.4, 0.17, 37.04], [2.41, 2.68, 37.04], [4.92, 1.43, 35.76], [2.4, 1.43, 34.52], [3.66, 3.96, 34.52], [1.14, 3.96, 34.52], [4.93, 1.43, 33.18], [4.91, 3.96, 32.03], [2.4, 0.18, 32.03], [2.41, 2.69, 32.02], [4.91, 1.42, 30.57], [2.39, 1.44, 29.4], [3.67, 3.96, 29.66], [1.18, 3.97, 29.7]], "largest_force_eV_per_A": 0.041}, "notes_on_the_results": {"warnings": ["HfZrO₄'s bare levels, and so the dipole, are those of its partly filled plane, and may be far from a real surface's. So may the line-up, where the crystals hardly bond."]}, "run_times": ["structure search with the learned potential PET-MAD and D3 (68 atoms): 204 s on 16 vCPUs (AMD EPYC).", "r²SCAN+rVV10 potentials and edges of a bulk crystal in our DFT code (12 atoms): 9 s on 16 vCPUs (AMD EPYC).", "HSE06 band edges of a bulk crystal in our DFT code (12 atoms): 15 s on 16 vCPUs (Intel Xeon).", "r²SCAN+rVV10 relaxation of a slab in our DFT code, 7 runs (20 to 68 atoms): 46 to 295 s each on 16 vCPUs (AMD EPYC, Intel Xeon).", "r²SCAN+rVV10 single point of a slab in our DFT code, 7 runs (20 to 68 atoms): 11 to 130 s each on 16 vCPUs (AMD EPYC, Intel Xeon)."]}